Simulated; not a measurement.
{"property": "energy of slip along a plane", "host": "GaP", "host_structure": "zinc-blende", "slip": "slip by 1/2[1 -1 0] on (1 1 1), in the shuffle set", "condition": "2×10²⁰ free holes per cm³", "series": ["The slip by 1/2[1 -1 0] on (1 1 1), in the shuffle set in zinc-blende GaP, by free carriers"], "definition": "It's the generalised stacking-fault energy: the excess over the perfect crystal, for each unit of area, as the crystal above a plane slips on that below. Its highest value is the unstable fault energy, and isn't a dislocation's Peierls barrier. On the straight path the atoms and the cell relax only along the normal. Its second half mirrors its first. On the free path they also relax sideways, at right angles to the vector. No atom relaxes along the vector, and the plane keeps its smallest cell, so a lower route may exist. The carriers have a uniform background of opposite charge in place of dopants, in the neutral crystal's lattice. The smearing weakens their binding, and a deep level can draw only on the carriers of this short cell.", "method": "r²SCAN, with plane waves and PAW, in a leaning periodic cell of 14 atoms with no vacuum, and one slip plane in its 22 Å. The learned potential PET-MAD mapped 143 shifts, up to 1.4 Å to either side of the straight path, in the unstrained neutral crystal. Its lowest route gave the free path's starts. The plane waves faded out smoothly about a cutoff of 360 eV, with Gaussian smearing of 0.1 eV, and energies are taken to zero width. It was relaxed on 10×10×1 k-points, and its energy is on 21×21×2. The DFT code's search for lower electronic states ran on each final structure, and included magnetic ones. HSE06, PBEsol and LDA repeated the highest points as single points on r²SCAN's structures, at 300, 300 and 300 eV. The structures were scaled by 0.998 for PBEsol and 0.989 for LDA, which brings the pure host to that functional's own volume. HSE06 took the coarser mesh, and its energies add r²SCAN's change from that to the finer one. There is no spin–orbit coupling, and no vibration or temperature. Neighbours are listed out to 2.88 Å, or to 1.22 times the nearest one's distance if that is more.", "known_errors": "The energy of slip hasn't been checked against measurements. Cells half as long again moved six curves' tops by 0.3% on average. A search on a wider grid, with about four times the points, found no lower unbroken path for any of 20 curves drawn at random. The effect of strain or of carriers hasn't been checked against measurements.", "geometry_r2SCAN": {"vector_in_the_printed_cells_ang": [1.928, -3.339, 0.0], "its_length_ang": 3.855, "gap_between_the_atomic_planes_ang": 2.361}, "straight_path": {"highest_energy_mJ_per_m2": {"r2SCAN": 1578, "HSE06": 1572, "PBEsol": 1375, "LDA": 1430}, "agreement": "The methods agree on the sign. They span 203, or 14% of their mean size.", "its_share_of_the_vector": 0.5, "steepest_slope_r2SCAN_GPa": 13.76, "curve_r2SCAN": {"share_of_the_vector": [0.071, 0.143, 0.214, 0.286, 0.357, 0.429, 0.5], "energy_mJ_per_m2": [48.0, 190, 428, 753, 1127, 1449, 1578], "restoring_stress_GPa": [3.42, 6.92, 10.34, 13.08, 13.44, 8.91, 0.0], "expansion_along_the_normal_ang": [0.0, 0.0, -0.01, -0.01, 0.01, 0.04, 0.06], "shortest_distance_across_the_plane_ang": ["Ga–P 2.37", "Ga–P 2.39", "Ga–P 2.43", "Ga–P 2.51", "Ga–P 2.63", "Ga–P 2.79", "Ga–P 2.98"]}, "at_the_highest_point_r2SCAN": {"on_the_coarser_mesh_mJ_per_m2": 1579, "nearest_inequivalent_atoms": [{"element": "Ga", "height_ang": -4.34, "neighbours_ang": "3 P at 2.359, 1 P at 2.378", "bader_charge_e": 0.9}, {"element": "P", "height_ang": -1.96, "neighbours_ang": "4 Ga at 2.377", "bader_charge_e": -0.85}, {"element": "Ga", "height_ang": -1.13, "neighbours_ang": "3 P at 2.376", "bader_charge_e": 0.93}, {"element": "P", "height_ang": 1.13, "neighbours_ang": "3 Ga at 2.392", "bader_charge_e": -0.96}, {"element": "Ga", "height_ang": 2.01, "neighbours_ang": "1 P at 2.366, 3 P at 2.392", "bader_charge_e": 0.9}, {"element": "P", "height_ang": 4.38, "neighbours_ang": "3 Ga at 2.360, 1 Ga at 2.366", "bader_charge_e": -0.9}], "cell_ang": [[3.855, 0.0, 0.0], [1.928, 3.339, 0.0], [-0.964, -0.556, 22.096]], "atoms_ang": ["P 0.000 0.000 1.150", "Ga 1.928 1.113 1.931", "P 1.928 1.113 4.299", "Ga 3.855 2.226 5.081", "P 3.855 2.226 7.459", "Ga 0.000 0.000 8.289", "P 2.891 1.669 10.556", "Ga 4.819 2.782 11.433", "P 4.819 2.782 13.799", "Ga 0.964 0.556 14.582", "P 0.964 0.556 16.947", "Ga 2.891 1.669 17.733", "P 2.891 1.669 20.097", "Ga 4.819 2.782 20.881"]}}, "free_path": {"highest_energy_mJ_per_m2": {"r2SCAN": 1463, "HSE06": 1459, "PBEsol": 1260, "LDA": 1309}, "agreement": "The methods agree on the sign. They span 203, or 15% of their mean size.", "its_share_of_the_vector": 0.5, "curve_r2SCAN": {"share_of_the_vector": [0.071, 0.143, 0.214, 0.286, 0.357, 0.429, 0.5, 0.571, 0.643, 0.714, 0.786, 0.857, 0.929], "energy_mJ_per_m2": [47.9, 189, 422, 732, 1076, 1356, 1463, 1356, 1076, 732, 422, 189, 47.9], "restoring_stress_GPa": [3.42, 6.81, 9.99, 12.28, 12.05, 7.47, 0.0, -7.47, -12.05, -12.28, -9.99, -6.81, -3.42], "expansion_along_the_normal_ang": [0.0, 0.0, -0.01, -0.02, -0.03, -0.02, -0.01, -0.02, -0.03, -0.02, -0.01, 0.0, 0.0], "move_to_the_side_ang": [0.0, -0.05, -0.11, -0.19, -0.31, -0.44, -0.52, -0.44, -0.31, -0.19, -0.11, -0.05, 0.0], "shortest_distance_across_the_plane_ang": ["Ga–P 2.37", "Ga–P 2.39", "Ga–P 2.43", "Ga–P 2.50", "Ga–P 2.61", "Ga–P 2.76", "Ga–P 2.94", "Ga–P 2.76", "Ga–P 2.61", "Ga–P 2.50", "Ga–P 2.43", "Ga–P 2.39", "Ga–P 2.37"]}, "at_the_highest_point_r2SCAN": {"on_the_coarser_mesh_mJ_per_m2": 1463, "nearest_inequivalent_atoms": [{"element": "Ga", "height_ang": -4.29, "neighbours_ang": "2 P at 2.358, 1 P at 2.363, 1 P at 2.374", "bader_charge_e": 0.9}, {"element": "P", "height_ang": -1.92, "neighbours_ang": "1 Ga at 2.334, 1 Ga at 2.374, 2 Ga at 2.393", "bader_charge_e": -0.85}, {"element": "Ga", "height_ang": -1.1, "neighbours_ang": "1 P at 2.334, 2 P at 2.393", "bader_charge_e": 0.94}, {"element": "P", "height_ang": 1.1, "neighbours_ang": "1 Ga at 2.360, 2 Ga at 2.417", "bader_charge_e": -0.97}, {"element": "Ga", "height_ang": 1.99, "neighbours_ang": "2 P at 2.361, 2 P at 2.417", "bader_charge_e": 0.9}, {"element": "P", "height_ang": 4.35, "neighbours_ang": "4 Ga at 2.361", "bader_charge_e": -0.9}], "cell_ang": [[3.855, 0.0, 0.0], [1.928, 3.339, 0.0], [-1.41, -0.814, 22.021]], "atoms_ang": ["P 0.138 0.080 1.191", "Ga 2.066 1.193 1.974", "P 2.081 1.201 4.340", "Ga 4.011 2.316 5.124", "P 3.872 2.235 7.493", "Ga -0.020 -0.011 8.316", "P 2.576 1.487 10.513", "Ga 4.468 2.580 11.404", "P 4.519 2.609 13.765", "Ga 0.663 0.383 14.550", "P 0.661 0.382 16.914", "Ga 2.589 1.495 17.701", "P 2.586 1.493 20.063", "Ga 4.513 2.606 20.848"]}}, "perfect_crystal_r2SCAN": {"space_group": "F-43m (216)", "unstrained_cell_to_which_the_indices_refer": {"a_ang": 5.452, "b_ang": 5.452, "c_ang": 5.452, "alpha": 90.0, "beta": 90.0, "gamma": 90.0}, "bulk_modulus_at_fixed_shape_and_sites_GPa": 88, "unstrained_gap_eV": 1.85, "atoms": [{"element": "P", "neighbours_ang": "4 Ga at 2.361", "bader_charge_e": -0.92}, {"element": "Ga", "neighbours_ang": "4 P at 2.361", "bader_charge_e": 0.92}]}, "run_times": ["r²SCAN relaxation of the perfect crystal, in the DFT code (2 atoms): 7 s on 8 vCPUs (AMD EPYC).", "a search of paths of slip on the learned potential PET-MAD (8 atoms): 24 s on 16 vCPUs (AMD EPYC).", "r²SCAN single points of the perfect crystal, in the DFT code (14 atoms): 103 s on 8 vCPUs (Intel Xeon).", "r²SCAN relaxations and single points along a slip, in the DFT code, 3 runs (14 atoms): 192 to 2,921 s each on 16 vCPUs (AMD EPYC, AMD EPYC 9755).", "HSE06 single points on r²SCAN's structures, in the DFT code (14 atoms): 309 s on 16 vCPUs (AMD EPYC 9755).", "PBEsol search for the perfect crystal's volume, in the DFT code (2 atoms): 5 s on 8 vCPUs (AMD EPYC).", "PBEsol single points on r²SCAN's structures, in the DFT code (14 atoms): 119 s on 16 vCPUs (AMD EPYC 9755).", "LDA search for the perfect crystal's volume, in the DFT code (2 atoms): 5 s on 8 vCPUs (AMD EPYC).", "LDA single points on r²SCAN's structures, in the DFT code (14 atoms): 99 s on 16 vCPUs (AMD EPYC 9R45)."]}